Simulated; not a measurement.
{"formula": "RbYTe2O8", "space_group": "C2/c", "property": "orbital make-up of the electronic states", "method": {"name": "r²SCAN, with Löwdin's projections of the states", "program": "our DFT code", "known_error": "In our tests on 61 crystals, our DFT code and VASP agreed within 0.05 eV on a centre and 1 point on a share nine times in ten, but another choice of orbitals often changes a share by 10 to 60% of itself, and typically moves a centre by 0.1 eV, or by 0.3 for an early metal's d and 0.7 for a metal's p."}, "notes": ["Our DFT code projects the states on free atoms' orbitals, made orthogonal by Löwdin's method, and our own script averages over energy, so counts and shares are approximate.", "A shell's centre is the mean energy of the middle 80% of its filled states, over all its element's atoms, and its marks are the means around their 10% and 90% points. Its count includes its share of the bonds, so a formally empty shell has one too.", "What a shell has below the lowest energy that is counted, as in the 2s bands of N, O and F, is left out, so its count can be short.", "Energies are from the valence-band top, and states are counted down to −12 eV, or −17 for Rb 4p and Te 5s. A shell may have gaps between its marks, so its centre is a mean and needn't be a level. Weight in a distant band can pull a mark far out, and the centre too.", "The shares of the highest filled and the lowest empty state are means over any states that are degenerate with them. Those within 0.3 eV can differ, since a flatter band nearby can outweigh that state.", "The rest of the states lies in shells that aren't named, such as most elements' outer s, or in no orbital, as between the atoms. Most metals' empty p shells aren't projected on, so their neighbours' counts and shares take in part of that weight.", "The d shell of Y is wide enough to take in part of the neighbours' states, so its weight in the filled states can be too high.", "These states are calculated without spin–orbit coupling, which would split Rb 4p and Te 5p.", "The remaining notes are on the crystal's structure and ground state.", "The gap in r²SCAN is typically 20 to 30% too narrow, by our tests."], "structure": {"cell": {"a": 10.618, "b": 10.719, "c": 7.262, "beta": 129.34}, "sites": [["Rb", "4e", 0, 0.1996, 0.25], ["Y", "4e", 0, 0.786, 0.25], ["Te", "8f", 0.1919, 0.489, 0.6985], ["O", "8f", 0.0219, 0.3912, 0.9681], ["O", "8f", 0.1268, 0.083, 0.6856], ["O", "8f", 0.1829, 0.4295, 0.4331], ["O", "8f", 0.2225, 0.1612, 0.1379]], "relaxed_in": "r²SCAN", "starting_structure": "a guess, made by putting other elements into another crystal's structure, and relaxing or resizing it with learned potentials"}, "values": {"filled_shells": {"Rb 4p": {"electrons_per_atom": 6.0, "centre_eV": -7.78, "lower_mark_eV": -7.9, "upper_mark_eV": -6.9}, "Y 4d": {"electrons_per_atom": 1.1, "centre_eV": -2.69, "lower_mark_eV": -6.1, "upper_mark_eV": -0.8}, "Te 5s": {"electrons_per_atom": 0.7, "centre_eV": -9.4, "lower_mark_eV": -10.8, "upper_mark_eV": -6.7}, "Te 5p": {"electrons_per_atom": 1.3, "centre_eV": -5.19, "lower_mark_eV": -7.5, "upper_mark_eV": -3.1}, "O 2p": {"electrons_per_atom": 5.0, "centre_eV": -2.11, "lower_mark_eV": -5.9, "upper_mark_eV": -0.3}}, "shares_within_0.3_eV_of_the_valence_band_top_percent": {"O 2p": 97, "Y 4d": 1, "the rest": 2}, "shares_within_0.3_eV_of_the_conduction_band_bottom_percent": {"O 2p": 42, "Te 5s": 29, "Y 4d": 1, "Te 5p": 1, "the rest": 27}, "shares_of_the_highest_filled_state_percent": {"O 2p": 97, "Y 4d": 1, "the rest": 2}, "shares_of_the_lowest_empty_state_percent": {"O 2p": 39, "Te 5s": 28, "Te 5p": 1, "Y 4d": 1, "the rest": 32}}, "ground_state": {"method": "r²SCAN", "program": "our DFT code", "energy_above_hull_meV_per_atom": 0, "magnetic_order": "none"}, "notes_on_the_results": {"notes": ["The highest energy at which Rb 4p holds most of the states is −7.49 eV, with no empty range between that and the next filled states."]}, "run_times": {"this_property": ["Our DFT code, r²SCAN single point with density of states (24 atoms, 80 k-points, 810-point k-mesh for the density of states): 1.9 min on 16 vCPUs (Intel Xeon)."]}}